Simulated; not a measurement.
{"title": "Ordered monolayers of R–SH (R = butyl) on bare monoclinic ZrO₂(-111)", "method": "Plane-wave PAW DFT in VASP 6.6.1, at 0 K with no vibrations. rev-vdW-DF2 relaxed the structures, and r²SCAN+rVV10, optB88-vdW and BEEF-vdW are single points on those. The three vdW-DFs use VASP's recommended PAW datasets at 500 eV, and r²SCAN+rVV10 harder ones at 600 eV. The single points have real-space projectors, a dipole correction and on a metal a finer mesh of k-points than the relaxations. Smearing is Gaussian, of 0.15 eV on a metal and otherwise 0.03, and energies are extrapolated to none. At each density, rigid molecules with extended chains were packed from random starts, the learned potential PET-MAD-S with D3 relaxed and varied the best of those, and DFT relaxed the lowest few. The free molecule is the lowest of up to four conformers, with its chain extended. A second search on the potential began from the lowest arrangements of the heads and their protons that it had found with ethyl tails. Where a layer seemed to lie too high it had a further start, which was built from a like layer with another tail or on a like face, or came from a longer search on the potential.", "known_errors": "This kind of calculation missed our marks against measured monolayers, each of which was compared at its measured density, or else at the one with the lowest energy per molecule. For 33 layers the change of work function was off by 0.5 to 0.6 eV (69 to 87%, by the functional), mostly too negative, which is about as poor as guessing one value. Only 8 of those were measured from a clean face, and there rev-vdW-DF2 was off by 0.4 eV (56%). The tilts of 22 were off by 23° (109%), mostly too large. The thicknesses of 13 were off by 18%, and the densities of 18 by 19%, both mostly too small. The energies are unchecked. A second, harder search of 55 random layers found a packing over 0.1 eV lower for 3 of them, by up to 0.3 eV (16%). It moved their changes of work function, which depend strongly on the packing, by about 0.14 eV (12%) on average, and by up to 1.6 eV. Finer k-points moved 16 layers' energies by at most 0.02 eV (0.3% on average). The layer is a perfect crystal with at most three molecules in its cell, on a flat face. So small a cell can space the heads unevenly, which overstates a layer's crowding. A real layer has disordered chains, domains and pinholes, and may rebuild the face, as thiolates do on Cu, Ag and Au by binding adatoms. The search started from the stated form of the head, with acidic protons free to move, so another form may be lower. No barrier to forming the layer, or to its falling apart, was calculated. The energies leave out the entropy that a gas loses on binding, and any solvent, so they don't by themselves say which density forms. ", "face": {"name": "bare monoclinic ZrO₂(-111)", "made": "The slab was cut from the bulk crystal, with 3 trilayers, of which the lowest is held. Its back is bare and relaxed. It keeps the lattice constants of r²SCAN+rVV10, and was relaxed again in each layer's own cell."}, "molecule": {"formula": "C₄H₁₀S", "smiles": "SCCCC", "R": "butyl"}, "equation": "R–SH → RS* + H*", "notation": "* marks what is on the face, and a negative energy is downhill from the clean face and the gas. The H* is on one of the face's anions. A tilt is from the face's normal, and the thickness runs from the clean face's highest atom to each molecule's highest, both other than H, and is averaged over the cell's molecules. The change of work function is that of the vacuum level over the face, against that under the slab. It leaves out band bending.", "layers": [{"molecules_per_nm²": 4.51, "area_per_molecule_Å²": 22.2, "molecules_in_the_cell": 2, "k_points": "3×3", "energy_of_the_equation_per_molecule_eV": {"rev-vdW-DF2": -1.35, "r²SCAN+rVV10": -1.49, "optB88-vdW": -1.52, "BEEF-vdW": -0.9}, "energy_per_area_in_rev-vdW-DF2_eV_per_nm²": -6.1, "change_of_work_function_eV": {"rev-vdW-DF2": -1.39, "r²SCAN+rVV10": -1.38, "optB88-vdW": -1.38, "BEEF-vdW": -1.32}, "tilt_of_each_tail_degrees": [31, 8], "thickness_Å": 6.0, "gauche_bonds_within_the_cell's_tails": 0, "each_molecule's_bonds_to_the_face_Å": ["S–Zr 2.91", "S–Zr 2.75, S–Zr 2.79"], "packings_relaxed_with_the_potential": 401, "DFT's_other_packings_above_it_eV_per_molecule": [0.03, 0.1, 0.23], "notes_on_the_results": {"doubts": ["Protons moved as it relaxed. In each cell the molecules have given 1 to the face, where by the equation they give 2. The values are of the relaxed structure."]}}, {"molecules_per_nm²": 2.25, "area_per_molecule_Å²": 44.3, "molecules_in_the_cell": 1, "k_points": "3×3", "energy_of_the_equation_per_molecule_eV": {"rev-vdW-DF2": -1.72, "r²SCAN+rVV10": -1.96, "optB88-vdW": -1.87, "BEEF-vdW": -1.13}, "energy_per_area_in_rev-vdW-DF2_eV_per_nm²": -3.9, "change_of_work_function_eV": {"rev-vdW-DF2": -0.63, "r²SCAN+rVV10": -0.6, "optB88-vdW": -0.62, "BEEF-vdW": -0.55}, "tilt_of_each_tail_degrees": [86], "thickness_Å": 2.9, "gauche_bonds_within_the_cell's_tails": 0, "each_molecule's_bonds_to_the_face_Å": ["S–Zr 2.69, S–Zr 2.82"], "packings_relaxed_with_the_potential": 167, "DFT's_other_packings_above_it_eV_per_molecule": [0.02, 0.03, 0.1]}], "between_the_densities": {"molecules_per_nm²_with_the_lowest_energy_per_molecule": {"rev-vdW-DF2": 2.25, "r²SCAN+rVV10": 2.25, "optB88-vdW": 2.25, "BEEF-vdW": 2.25}, "one_density_is_within_0.05_eV_of_the_lowest_in_every_method": true, "energy_of_each_added_molecule_eV": {"from 2.25 to 4.51 per nm²": {"rev-vdW-DF2": -1.0, "r²SCAN+rVV10": -1.0, "optB88-vdW": -1.2, "BEEF-vdW": -0.7}}, "note": "An added molecule's energy is a small difference between two layers, which magnifies their errors several times."}, "structure_of_one_layer": {"molecules_per_nm²": 4.51, "cell_Å": [[6.32, 3.705, 0.0], [-5.65, 3.705, 0.0], [0.0, 0.0, 36.0]], "atoms_Å": ["O -3.97 3.23 1.00 held", "O 5.03 4.15 1.45 held", "O -1.21 4.24 1.54 held", "Zr -2.44 2.35 1.90 held", "O 2.58 4.36 1.93 held", "Zr 3.83 2.60 2.15 held", "Zr 0.66 3.83 2.43 held", "O 1.80 2.03 2.14 held", "Zr 0.59 0.35 2.43 held", "O 0.23 5.85 2.95 held", "O -0.56 2.26 3.15 held", "O -3.38 3.10 3.50 held", "O 3.77 2.96 4.15", "O 1.05 3.92 4.53", "O 0.24 0.31 4.75", "Zr -0.11 5.77 5.07", "O -1.40 4.17 5.21", "Zr -0.28 2.31 5.33", "Zr -3.37 3.58 5.51", "O -2.23 1.72 5.61", "Zr 2.80 3.85 5.80", "O 1.78 1.88 6.09", "O 1.65 5.69 6.34", "O 4.54 2.90 6.67", "O -0.23 2.81 7.37", "O -3.04 3.67 7.66", "O 2.42 3.73 7.91", "Zr 1.49 1.78 8.27", "O 0.24 0.17 8.63", "Zr 2.07 5.77 8.51", "Zr 4.55 3.28 8.68", "O 0.14 5.17 8.99", "Zr -1.31 3.60 8.96", "O -2.20 1.57 8.94", "O -2.37 5.45 9.35", "O 0.36 2.62 9.99", "S -1.53 -0.10 11.56", "C -0.94 -1.71 12.18", "C -0.76 -1.73 13.70", "C 0.00 -2.97 14.16", "C 0.25 -2.97 15.67", "H 0.03 -1.85 11.67", "H -1.61 -2.50 11.83", "H -0.21 -0.82 14.01", "H -1.74 -1.67 14.20", "H -0.55 -3.88 13.86", "H 0.97 -3.01 13.62", "H 0.79 -2.07 15.98", "H 0.84 -3.84 15.99", "H -0.70 -2.99 16.23", "S 2.55 -0.84 10.92", "C 1.97 0.44 12.10", "C 2.42 0.08 13.51", "C 1.94 1.08 14.56", "C 2.37 0.71 15.98", "H 0.87 0.51 12.07", "H 2.37 1.41 11.77", "H 2.06 -0.93 13.77", "H 3.53 0.01 13.54", "H 2.32 2.09 14.31", "H 0.84 1.16 14.51", "H 1.98 -0.29 16.26", "H 2.00 1.43 16.73", "H 3.46 0.67 16.06", "H -2.84 -0.20 11.90", "H 0.08 1.91 10.61"]}, "run_times": ["rev-vdW-DF2 relaxation of a molecule in VASP, with the learned potential PET-MAD-S choosing the steps, 2 runs (15 atoms): 190 to 277 s each on 32 vCPUs (AMD EPYC).", "single points of a molecule in VASP, in rev-vdW-DF2, optB88-vdW, BEEF-vdW (15 atoms): 207 s on 32 vCPUs (Intel Xeon).", "single points of a molecule in VASP, in r²SCAN+rVV10 (15 atoms): 176 s on 32 vCPUs (Intel Xeon).", "search over packings with the learned potential PET-MAD-S and D3, 6 runs (54 to 66 atoms): 381 to 481 s each on 32 vCPUs (AMD EPYC).", "rev-vdW-DF2 relaxation in VASP, with the learned potential PET-MAD-S choosing the steps, 8 runs (51 to 66 atoms): 275 to 544 s each on 32 vCPUs (AMD EPYC, Intel Xeon).", "rev-vdW-DF2 relaxation in VASP, with the learned potential PET-MAD-S choosing the steps, 3 runs (36 atoms): 603 to 1,001 s each on 16 vCPUs (AMD EPYC, Intel Xeon).", "single points in VASP, in rev-vdW-DF2, optB88-vdW, BEEF-vdW, 2 runs (51 to 66 atoms): 489 to 629 s each on 32 vCPUs (AMD EPYC).", "single points in VASP, in r²SCAN+rVV10, 3 runs (36 to 66 atoms): 521 to 697 s each on 32 vCPUs (AMD EPYC).", "single points in VASP, in rev-vdW-DF2, with spin, 2 runs (51 to 66 atoms): 266 to 430 s each on 32 vCPUs (AMD EPYC).", "single points in VASP, in rev-vdW-DF2, optB88-vdW, BEEF-vdW (36 atoms): 695 s on 16 vCPUs (Intel Xeon).", "search over packings with the learned potential PET-MAD-S and D3, 6 runs (45 to 51 atoms): 152 to 375 s each on 16 vCPUs (AMD EPYC, Intel Xeon)."]}